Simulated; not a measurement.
{"property": "ideal tensile strength", "host": "Al3Sc", "host_structure": "L1₂", "load": "tension along [1 1 1]", "series": ["Ideal strengths of L1₂ Al3Sc", "The ideal strength of L1₂ crystals in tension along [1 1 1]"], "definition": "The crystal is stretched along [1 1 1], which is z, with its atoms and the other five stresses relaxed. The x axis is along [1 -1 0]. The ideal strength is the first peak of the true stress against the engineering strain, along a path that keeps the cell's periodicity and the symmetry that the load leaves. It is an upper bound for a crystal with no defects, and real ones usually fail far below it.", "method": "r²SCAN, PBEsol and RPBE each relaxed the crystal and followed its own path, in VASP 6.6.1 (a patched build), in a cell of 4 atoms with 2,662 k-points and Methfessel–Paxton smearing of 0.2 eV. All values are from plane waves to 600 eV and the PAW datasets Al and Sc_sv_GW. Stresses were corrected for the basis's Pulay stress. An optimiser of ours relaxed whatever the load's symmetry leaves free, until what was left should change the stress by about 1% or 0.02 GPa, though a point, even the peak, can be some 6% high where the crystal is about to give way. The highest point was then nudged, within that symmetry, and relaxed again more tightly. A fall of under 2% or 0.12 GPa isn't counted as a peak. The peak is the highest calculated point, so its strain can be off by half a step, and its stress can be about 2% low. The runs had no spin, and at the highest stress a start from parallel moments found no lower state. r²SCAN's path was tested near its highest stress, and further back if it was unstable there. The test took the phonons by finite displacements (Phonopy), at the 8 wavevectors of a supercell of 32 atoms with 108 k-points, and long waves in every direction from the elastic constants under that stress. It misses instabilities at other wavevectors, and any that has healed by that strain. Wavevectors are in the conventional cell's reciprocal vectors. There is no spin–orbit coupling, zero-point motion or temperature.", "known_errors": "On the cases calculated so far, the main method missed its check against published measurements, most of them taken from abstracts or at second hand: the limit in tension should be at least the strength of the best whiskers, nanowires and sheets, and was 2.4 times that at the median of 31 axes. But it was over 10% below in 5, mostly fcc metals along [1 1 0], whose measurements are themselves doubtful. Over all, the order was right in 84% of the pairs whose measurements differ by over 30%. In a sample of cases, a finer k-mesh with less smearing moved most peaks by under 1%, but several metals' by up to 7%. Where a curve pauses, the mesh can also decide whether that pause counts as the first peak, and so change the value severalfold. Single points in a second code, our DFT code, on the same structures gave most peak stresses within 2%, and all over 1 GPa within 6%. A metal's first slope is less certain than its peak. ", "peak_stress_GPa": {"r2SCAN": 16.2, "PBEsol": 16.2, "RPBE": 13.6}, "agreement": "The methods span 2.6 GPa, or 17% of their mean size.", "strain_at_the_peak_percent": {"r2SCAN": 20.0, "PBEsol": 27.5, "RPBE": 27.5}, "how_the_path_ends": {"r2SCAN, PBEsol and RPBE": "The stress passes through a smooth peak."}, "earlier_instability": "In r²SCAN no tested phonon or long wave is clearly unstable at a strain of 15.0%, where the stress is 98% of its highest.", "peak_stress_over_modulus_under_this_load_r2SCAN": 0.081, "unstrained_crystal": {"space_group": "Pm-3m (221)", "conventional_cell_to_which_the_indices_refer": {"r2SCAN": {"a_ang": 4.083}, "PBEsol": {"a_ang": 4.073}, "RPBE": {"a_ang": 4.136}}, "modulus_under_this_load_from_the_elastic_constants_r2SCAN_GPa": 200, "the_same_from_a_parabola_through_the_path's_first_three_points_r2SCAN_GPa": 201, "structure_r2SCAN": {"cell_ang": [[2.887, 1.667, 2.357], [-2.887, 1.667, 2.357], [0.0, -3.334, 2.357]], "atoms_ang": ["Al -1.443 -0.833 2.357", "Al 1.443 -0.833 2.357", "Al 0.000 1.667 2.357", "Sc 0.000 0.000 0.000"]}}, "path_r2SCAN": {"columns": ["strain_percent", "stress_GPa", "energy_meV_per_atom", "volume_change_percent", "strain_along_x_percent", "strain_along_y_percent", "the_Al–Sc_bond_that_stretches_most_ang"], "rows": ["0.0 | 0.0 | 0.0 | 0.0 | 0.0 | 0.0 | 2.887", "1.0 | 1.93 | 1.0 | 0.7 | -0.1 | -0.1 | 2.905", "2.5 | 4.51 | 6.2 | 1.8 | -0.4 | -0.4 | 2.932", "5.0 | 8.11 | 23.0 | 3.6 | -0.7 | -0.7 | 2.978", "7.5 | 10.9 | 48.0 | 5.5 | -0.9 | -0.9 | 3.025", "10.0 | 13.2 | 79.5 | 7.6 | -1.1 | -1.1 | 3.072", "12.5 | 14.9 | 116.2 | 9.8 | -1.2 | -1.2 | 3.121", "15.0 | 15.8 | 156.2 | 12.0 | -1.3 | -1.3 | 3.171", "17.5 | 16.2 | 197.7 | 14.0 | -1.5 | -1.5 | 3.22", "20.0 | 16.2 | 239.6 | 16.2 | -1.6 | -1.6 | 3.27", "22.5 | 16.1 | 281.1 | 18.3 | -1.7 | -1.7 | 3.32", "25.0 | 15.9 | 322.1 | 20.6 | -1.8 | -1.8 | 3.371"]}, "tests_of_stability_r2SCAN": {"columns": ["strain_percent", "lowest_phonon", "stiffness_of_the_softest_long_wave_GPa"], "rows": ["15.0 | 1.32 THz at q = (0.5, 0.5, 0.5) | 13.2"]}, "path_PBEsol_strain_percent_and_stress_GPa": "0.0 -0.02; 1.0 1.81; 2.5 4.25; 5.0 7.65; 7.5 10.3; 10.0 12.6; 12.5 14.3; 15.0 15.3; 17.5 15.8; 20.0 16.0; 22.5 16.1; 25.0 16.1; 27.5 16.2; 30.0 16.1; 32.5 15.9; 35.0 15.7", "path_RPBE_strain_percent_and_stress_GPa": "0.0 0.0; 1.0 1.6; 2.5 3.73; 5.0 6.65; 7.5 8.96; 10.0 10.8; 12.5 12.1; 15.0 12.9; 17.5 13.3; 20.0 13.5; 22.5 13.5; 25.0 13.6; 27.5 13.6; 30.0 13.6; 32.5 13.4; 35.0 13.1", "at_the_highest_stress_r2SCAN": {"space_group": "R-3m (166)", "stresses_xx_yy_zz_yz_xz_xy_GPa_tension_positive": [0.01, 0.01, 16.2, 0.0, 0.0, 0.0], "bonds_in_the_cell_with_their_lengths_unstrained_and_here_ang": ["6 Al–Al: 2.89 to 3.27", "6 Al–Sc: 2.89 to 3.27", "6 Al–Sc: 2.89 to 2.84", "6 Al–Al: 2.89 to 2.84"], "structure": {"cell_ang": [[2.841, 1.64, 2.829], [-2.841, 1.64, 2.829], [0.0, -3.28, 2.829]], "atoms_ang": ["Al -1.420 -0.820 2.829", "Al 1.420 -0.820 2.829", "Al 0.000 1.640 2.829", "Sc 0.000 0.000 0.000"]}}, "run_times": ["r²SCAN relaxation of the crystal, in VASP (4 atoms): 341 s on 16 vCPUs (AMD EPYC).", "r²SCAN relaxations along the path, in VASP (4 atoms): 989 s on 16 vCPUs (AMD EPYC).", "r²SCAN single point at the peak, and a trial of moments, in VASP (4 atoms): 260 s on 16 vCPUs (AMD EPYC).", "r²SCAN phonons and stiffness of the unstrained crystal, in VASP (32 atoms): 1,133 s on 32 vCPUs (AMD EPYC).", "r²SCAN phonons and stiffness of the strained crystal, in VASP (32 atoms): 2,819 s on 32 vCPUs (AMD EPYC).", "PBEsol relaxation of the crystal, in VASP (4 atoms): 27 s on 16 vCPUs (AMD EPYC).", "PBEsol relaxations along the path, in VASP (4 atoms): 585 s on 16 vCPUs (AMD EPYC).", "RPBE relaxation of the crystal, in VASP (4 atoms): 42 s on 16 vCPUs (Intel Xeon).", "RPBE relaxations along the path, in VASP (4 atoms): 542 s on 16 vCPUs (AMD EPYC)."]}